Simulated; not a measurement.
{"property": "local vibrational modes of a defect", "host": "wurtzite GaN", "formula": "GaN", "defect": "an interstitial N paired with an interstitial N", "symbol": "N_i–N_i", "charge": "0", "space_group_of_the_host": "P6_3mc", "series": ["Local modes of an interstitial N paired with another defect, in wurtzite GaN", "Local modes of N_i–N_i in wurtzite GaN, by charge", "Local modes of N_i–N_i(0) across hosts"], "method": "Every value is calculated by DFT, and not measured, in the plane-wave PAW program VASP 6.6.1, and is in the meta-GGA r²SCAN unless it's under another method's name. The cell has 72 sites, on the lattice of r²SCAN in our DFT code, with one mean-value k-point, a cutoff of 500 eV and the PAW files Ga_d_GW and N_GW_new. Each run began with a rough one in PBEsol. The form and spin that it starts from were the lowest at this charge in HSE06, in a search of many sites, shapes and spins in our DFT code, on an earlier build, in which this charge is stable for some Fermi levels. That leaves out states whose carrier spreads into the host's bands. Such a search misses a lower form in about 4% of cases. r²SCAN relaxed that start, and moved each light atom (N#2 and N#1) by ±0.02 Å along three axes. The other force constants began as the perfect supercell's in r²SCAN, with guessed springs for new bonds. Those that a local mode needs were then calculated, by further moves along it, until at least 95% of it lay along calculated moves. That analysis is by our own code. To compare methods, the screened hybrid HSE06 and the GGAs PBEsol and RPBE were each set to relax the defect in that cell, and to move it there along the highest of those modes, up to three (only the highest of a degenerate set), allowing for a small change in their shape. All keep that one lattice. Each method's own would change its values. There is no dispersion term, spin–orbit coupling, temperature or zero-point expansion of the lattice.", "lab_check": "For modes of heavier atoms, r²SCAN passed a check against 45 measured lines in semiconductors, with none in an oxide. It found no mode for one. Its harmonic values of the rest were 2.0% off on average and 9% at worst, and its changes between defects in one host were 8% off, with the right sign in 269 of the 270 that were over 3%. HSE06 was about 2% off, and PBEsol and RPBE 3 to 4% too low. Over both H and heavier atoms, 45 isotope shifts were 4.6% off. Most of the measured lines were read in abstracts, reviews and tables, and no mode in a gap of the host's bands was among them.", "known_error": "In 95 defects in oxides, nitrides and other crystals with wide gaps, a cell of about twice this size changed local modes by 0.5% on average and 2.6% at most, but for one that relaxed otherwise. A 2×2×2 k-mesh changed those of about 120 defects by 0.2% on average and 3% at most. Harder PAW files at 950 eV changed 115 defects' modes by 0.5% on average and 7% at most. Moving every atom changed three defects' by at most 0.2%. A mode near a band's edge can count as local in one cell and not in another, and one can be missed if it's weakly localised, above all in a gap, or if it lies mostly on a displaced neighbour. Under 1,000 cm⁻¹ HSE06's values, which come from its forces, are now and then rough. ", "definitions": "A local mode here lies outside the perfect crystal's phonon bands (over 1% above their top, or in a gap and 2.5% clear of them), and has at least 30% of its kinetic energy on the light atoms and their neighbours. The defect's other atoms may have modes of their own, which are given apart, and only where they were calculated and lie over 2% above the bands. The point group is that of the atoms within about 3 Å of the defect, to 0.05 Å. Modes that it makes degenerate are given as one, at their mean, since the cell's shape and its k-points can split them, and can lower the point group too. Wavenumbers are harmonic unless they're called anharmonic, and are for each element's commonest isotope. Whether a mode shows in infrared absorption or Raman scattering isn't calculated. A light atom's force constants and own wavenumbers are with every other atom held, along its three principal axes, and aren't lines of a spectrum. Its quartiles are those of the wavenumbers among which its kinetic energy along that axis is shared once all atoms move. Inside the host's bands these are rough, since they rest mostly on the perfect crystal's force constants, and are no sharp lines. A small v is a vacancy.", "structure_in_r²SCAN": {"shape": "One N lies between the sites, with 1 N at 1.24 Å and 2 Ga at 1.95 to 2.03 Å. One N lies 0.81 Å from a 4-fold site of N, with 2 N at 1.24 to 1.36 Å and 1 Ga at 1.89 Å. Those two atoms are 1.24 Å apart. Of the host's other atoms, these have drawn apart: Ga–N from 1.95 to 3.03 Å.", "point_group": "C1", "atoms_Å": {"N#1": "0.000 0.000 0.000", "N#2": "-0.556 -0.513 0.978", "N#3": "-1.887 -0.236 1.042", "Ga#4": "0.671 -1.626 1.894", "Ga#5": "-1.409 -0.376 -1.292", "Ga#6": "1.780 -0.509 -0.839", "Ga#7": "-1.482 1.558 1.748", "Ga#8": "-3.115 -1.450 1.770", "N#9": "0.233 -1.505 -1.708"}, "largest_force_left_eV/Å": 0.008}, "electrons_in_r²SCAN": {"net_spin_μB": 0, "least_gap_within_one_spin_at_the_k_point_eV": 2.39, "energies_of_other_net_spins_above_it_unrelaxed_eV": {"2 μB": 1.88}}, "top_of_the_host's_phonon_bands_in_r²SCAN": "742 cm⁻¹, from the force constants of a perfect cell of 156 sites. Those lack the long-range field of the longest longitudinal optical waves, which may lie higher, or in a gap. Without that field a gap among the optical bands can also close, and a mode in it then isn't listed.", "local_modes": [{"r²SCAN_wavenumber_cm⁻¹": 1555, "degeneracy": 1, "lies": "110% above the host's phonon bands", "motion": "It's shared by N#1 and N#2.", "shares_of_its_kinetic_energy": {"N#2": 0.5, "N#1": 0.5}, "moves_for_a_longest_of_1": {"N#1": "0.45 0.41 -0.79", "N#2": "-0.38 -0.44 0.81"}, "changes_of_bonds_with_those_moves": {"N#1–N#2": 1.99, "N#2–N#3": -0.31, "N#2–Ga#4": -0.41, "N#1–Ga#5": -0.11, "N#1–Ga#6": -0.62}, "direction_of_N#2's_move": "36° from the c axis", "isotopes_in_r²SCAN": [{"change": "¹⁵N in place of ¹⁴N at N#2 and N#1", "wavenumber_cm⁻¹": 1503, "shift_cm⁻¹": -52.5}], "by_method_cm⁻¹": {"r²SCAN": 1555, "HSE06": 1652, "PBEsol": 1533, "RPBE": 1517}, "methods'_range_as_%_of_their_mean": 8.7}, {"r²SCAN_wavenumber_cm⁻¹": 1185, "degeneracy": 1, "lies": "60% above the host's phonon bands", "motion": "It mainly stretches N#3–N#2.", "shares_of_its_kinetic_energy": {"N#2": 0.55, "N#3": 0.42}, "moves_for_a_longest_of_1": {"N#1": "-0.04 0.07 -0.07", "N#2": "0.92 -0.35 0.16", "N#3": "-0.87 0.06 0.09", "N#9": "0.01 -0.04 -0.07"}, "changes_of_bonds_with_those_moves": {"N#2–N#3": 1.83, "N#2–Ga#4": -0.92}, "direction_of_N#2's_move": "81° from the c axis", "isotopes_in_r²SCAN": [{"change": "¹⁵N in place of ¹⁴N at N#2 and N#1", "wavenumber_cm⁻¹": 1164, "shift_cm⁻¹": -21.6}, {"change": "¹⁵N in place of ¹⁴N at N#3", "wavenumber_cm⁻¹": 1169, "shift_cm⁻¹": -16.1}], "by_method_cm⁻¹": {"r²SCAN": 1185, "HSE06": 1252, "PBEsol": 1198, "RPBE": 1163}, "methods'_range_as_%_of_their_mean": 7.3}, {"r²SCAN_wavenumber_cm⁻¹": 1006, "degeneracy": 1, "lies": "36% above the host's phonon bands", "shares_of_its_kinetic_energy": {"N#3": 0.4, "N#1": 0.38, "N#2": 0.2}, "moves_for_a_longest_of_1": {"N#1": "-0.96 0.19 0.06", "N#2": "0.37 -0.43 0.42", "N#3": "0.68 0.48 -0.55", "Ga#8": "-0.04 -0.05 0.02"}, "changes_of_bonds_with_those_moves": {"N#2–N#3": -0.17, "N#2–Ga#4": -0.74, "N#1–Ga#5": -0.63, "N#1–Ga#6": 0.94}, "direction_of_N#1's_move": "86° from the c axis", "isotopes_in_r²SCAN": [{"change": "¹⁵N in place of ¹⁴N at N#2 and N#1", "wavenumber_cm⁻¹": 986, "shift_cm⁻¹": -19.9}, {"change": "¹⁵N in place of ¹⁴N at N#3", "wavenumber_cm⁻¹": 993, "shift_cm⁻¹": -13.8}], "by_method_cm⁻¹": {"r²SCAN": 1006, "HSE06": 1013, "PBEsol": 969, "RPBE": 974}, "methods'_range_as_%_of_their_mean": 4.4}, {"r²SCAN_wavenumber_cm⁻¹": 459, "degeneracy": 1, "lies": "in the gap between the host's phonon bands, from 342 to 538 cm⁻¹", "shares_of_its_kinetic_energy": {"N#9": 0.49, "N#2": 0.2, "N#1": 0.12, "Ga#5": 0.03}, "moves_for_a_longest_of_1": {"N#1": "-0.16 0.46 0.09", "N#2": "-0.20 -0.45 -0.40", "N#3": "-0.07 -0.06 0.07", "Ga#4": "0.04 0.01 0.05", "Ga#5": "-0.10 -0.02 0.03", "Ga#6": "-0.06 -0.03 0.00", "Ga#8": "0.04 0.03 -0.02", "N#9": "0.98 0.19 0.07"}, "changes_of_bonds_with_those_moves": {"N#1–Ga#6": 0.24}, "isotopes_in_r²SCAN": [{"change": "¹⁵N in place of ¹⁴N at N#2 and N#1", "wavenumber_cm⁻¹": 455, "shift_cm⁻¹": -3.9}, {"change": "¹⁵N in place of ¹⁴N at N#9", "wavenumber_cm⁻¹": 453, "shift_cm⁻¹": -6.5}]}, {"r²SCAN_wavenumber_cm⁻¹": 437, "degeneracy": 1, "lies": "in the gap between the host's phonon bands, from 342 to 538 cm⁻¹", "motion": "It's shared by N#1 and N#2.", "shares_of_its_kinetic_energy": {"N#2": 0.4, "N#9": 0.3, "N#1": 0.12, "Ga#6": 0.04}, "moves_for_a_longest_of_1": {"N#1": "0.02 0.31 0.46", "N#2": "-0.38 -0.85 -0.37", "N#3": "-0.16 0.05 0.13", "Ga#4": "0.02 0.08 0.03", "Ga#6": "0.14 0.00 -0.03", "Ga#8": "0.07 0.03 -0.01", "N#9": "-0.82 0.24 0.09"}, "changes_of_bonds_with_those_moves": {"N#1–Ga#5": 0.36, "N#1–Ga#6": 0.39}, "direction_of_N#2's_move": "68° from the c axis", "isotopes_in_r²SCAN": [{"change": "¹⁵N in place of ¹⁴N at N#2 and N#1", "wavenumber_cm⁻¹": 428, "shift_cm⁻¹": -8.8}, {"change": "¹⁵N in place of ¹⁴N at N#9", "wavenumber_cm⁻¹": 431, "shift_cm⁻¹": -5.7}]}, {"r²SCAN_wavenumber_cm⁻¹": 402, "degeneracy": 1, "lies": "in the gap between the host's phonon bands, from 342 to 538 cm⁻¹", "motion": "It's shared by N#1 and N#2.", "shares_of_its_kinetic_energy": {"N#2": 0.32, "N#1": 0.2, "N#3": 0.11, "Ga#5": 0.07, "Ga#7": 0.06, "N#9": 0.04, "Ga#4": 0.04, "Ga#6": 0.03, "Ga#8": 0.03}, "moves_for_a_longest_of_1": {"N#1": "-0.33 0.45 0.56", "N#2": "-0.28 0.66 0.70", "N#3": "-0.49 0.32 0.12", "Ga#4": "0.09 -0.12 0.06", "Ga#5": "-0.15 -0.03 -0.15", "Ga#6": "0.13 -0.04 -0.05", "Ga#7": "0.06 -0.17 -0.06", "Ga#8": "0.12 0.04 -0.06", "N#9": "-0.03 0.27 0.24"}, "changes_of_bonds_with_those_moves": {"N#2–N#3": 0.11, "N#2–Ga#4": 0.39, "N#1–Ga#5": 0.43, "N#1–Ga#6": 0.78}, "direction_of_N#2's_move": "46° from the c axis", "isotopes_in_r²SCAN": [{"change": "¹⁵N in place of ¹⁴N at N#2 and N#1", "wavenumber_cm⁻¹": 395, "shift_cm⁻¹": -7.1}]}, {"r²SCAN_wavenumber_cm⁻¹": 368, "degeneracy": 1, "lies": "in the gap between the host's phonon bands, from 342 to 538 cm⁻¹", "motion": "It's mostly a motion of other atoms, with under a tenth of its kinetic energy on N#2 and N#1.", "shares_of_its_kinetic_energy": {"N#3": 0.4, "Ga#7": 0.12, "Ga#4": 0.11, "Ga#8": 0.1, "Ga#5": 0.02}, "moves_for_a_longest_of_1": {"N#1": "0.15 0.05 0.06", "N#2": "-0.16 0.05 -0.12", "N#3": "-0.37 -0.05 -0.93", "Ga#4": "0.15 -0.15 0.10", "Ga#5": "0.04 -0.01 -0.10", "Ga#7": "0.02 0.19 0.15", "Ga#8": "-0.06 -0.15 0.15"}, "changes_of_bonds_with_those_moves": {"N#2–N#3": 0.14, "N#2–Ga#4": 0.43, "N#1–Ga#5": 0.2}, "isotopes_in_r²SCAN": [{"change": "¹⁵N in place of ¹⁴N at N#2 and N#1", "wavenumber_cm⁻¹": 368, "shift_cm⁻¹": -0.4}, {"change": "¹⁵N in place of ¹⁴N at N#3", "wavenumber_cm⁻¹": 363, "shift_cm⁻¹": -4.4}]}], "modes_above_the_bands_on_the_defect's_other_atoms": [{"r²SCAN_wavenumber_cm⁻¹": 833, "atom_with_the_largest_share": "N (80%), 2.5 Å from the nearest light atom, with Ga at 1.86 Å, Ga at 1.92 Å, Ga at 1.95 Å and Ga at 2.02 Å"}], "light_atoms_in_r²SCAN": [{"atom": "N#2", "neighbours_Å": {"N#1": 1.236, "N#3": 1.361, "Ga#4": 1.893}, "principal_axes": [{"axis": "0.26 0.49 -0.83", "force_constant_eV/Å²": 70.1, "own_wavenumber_cm⁻¹": 1167, "quartiles_cm⁻¹": [400, 1010, 1560]}, {"axis": "0.94 -0.32 0.10", "force_constant_eV/Å²": 50.1, "own_wavenumber_cm⁻¹": 986, "quartiles_cm⁻¹": [540, 1190, 1190]}, {"axis": "-0.22 -0.81 -0.54", "force_constant_eV/Å²": 9.67, "own_wavenumber_cm⁻¹": 433, "quartiles_cm⁻¹": [400, 440, 460]}]}, {"atom": "N#1", "neighbours_Å": {"N#2": 1.236, "Ga#5": 1.948, "Ga#6": 2.032}, "principal_axes": [{"axis": "-0.53 -0.35 0.77", "force_constant_eV/Å²": 69.9, "own_wavenumber_cm⁻¹": 1165, "quartiles_cm⁻¹": [400, 1010, 1560]}, {"axis": "-0.84 0.33 -0.43", "force_constant_eV/Å²": 28.6, "own_wavenumber_cm⁻¹": 745, "quartiles_cm⁻¹": [560, 660, 1010]}, {"axis": "0.11 0.88 0.47", "force_constant_eV/Å²": 9.45, "own_wavenumber_cm⁻¹": 428, "quartiles_cm⁻¹": [300, 350, 460]}]}], "bonds_by_method_Å": {"N#1–N#2": {"r²SCAN": 1.236, "HSE06": 1.226, "PBEsol": 1.244, "RPBE": 1.247}}, "host_crystal": {"primitive_cell_Å": ["3.1839 0.0000 0.0000", "-1.5920 2.7574 0.0000", "0.0000 0.0000 5.1846"], "supercell_matrices": {"72 sites": [[-2, 1, 1], [2, -1, 1], [3, 3, 1]]}}, "run_times": ["r²SCAN relaxation, force constants and local modes, in VASP, in the small cell (74 atoms): 12,132 s on 16 vCPUs (AMD EPYC).", "HSE06 relaxation and displacements, in VASP, in the small cell (74 atoms): 3,864 s on 32 vCPUs (AMD EPYC).", "PBEsol relaxation and displacements, in VASP, in the small cell (74 atoms): 687 s on 16 vCPUs (AMD EPYC).", "RPBE relaxation and displacements, in VASP, in the small cell (74 atoms): 952 s on 16 vCPUs (AMD EPYC).", "r²SCAN single point at another spin, in VASP, in the small cell (74 atoms): 223 s on 16 vCPUs (Intel Xeon)."]}